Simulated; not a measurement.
{"formula": "Y2TaRu3", "space_group": "Cmmm", "property": "Bader charges", "method": {"name": "r²SCAN, with Bader's analysis of the density", "program": "our DFT code", "known_error": "In our tests on over 100 crystals, our DFT code's and VASP's mean charges of an element differed by 0.01 e in the median, and by about 0.3 e at most, in perchlorates, where our DFT code's match a calculation with all the electrons."}, "notes": ["Sites are numbered by element in the order of the structure's list, and are given only where an element's atoms differ by 0.05 e or more.", "A Bader charge is not an oxidation state: in a salt it's usually smaller, and in an alloy it also counts how the atoms share the space.", "Our own script averages the atoms' charges, and gives any maximum of the density on a bond between two like atoms of a non-metal or metalloid to those atoms.", "Electrons between the atoms, as in an electride, count as an atom's unless the density has a maximum there.", "The values leave out spin–orbit coupling."], "structure": {"cell": {"a": 4.65, "b": 13.951, "c": 6.72}, "sites": [["Y", "2a", 0, 0, 0], ["Y", "2d", 0, 0, 0.5], ["Y", "4i", 0, 0.3341, 0], ["Ta", "4j", 0, 0.3315, 0.5], ["Ru", "4l", 0, 0.5, 0.27], ["Ru", "8n", 0, 0.1738, 0.2767]], "relaxed_in": "r²SCAN", "starting_structure": "a guess, made by putting other elements into another crystal's structure, and relaxing or resizing it with learned potentials"}, "values": {"mean_charges_e": {"Y": 1.53, "Ta": 1.22, "Ru": -1.42}, "charges_of_unlike_sites_e": {"Ru1": -1.49, "Ru2": -1.39}, "mean_basin_volumes_Å3": {"Y": 13.9, "Ta": 14.4, "Ru": 22.3}}, "ground_state": {"method": "r²SCAN", "program": "our DFT code", "energy_above_hull_meV_per_atom": 0, "magnetic_order": "none"}, "run_times": {"this_property": ["Our DFT code, r²SCAN single point with Bader charges (12 atoms, 432 k-points): 18 s on 16 vCPUs (AMD EPYC)."]}}